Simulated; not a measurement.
{"material": "P-3m1 SnSe₂(0001) on R-3m Bi₂Se₃(0001)", "family": "junctions of semiconductors and insulators", "design": {"substrate": "Bi2Se3", "film": "SnSe2", "fit": 1}, "method": "One abrupt interface between two stoichiometric slabs in vacuum, at 0 K, with the film strained to the substrate. Indices are on the axes of each space group's standard setting. Each crystal was relaxed beforehand in r²SCAN+rVV10 in VASP. The learned potential PET-MAD ranked its faces and endings, and with D3 chose the arrangement, and but for magnetic metals and some other magnets set the film's thinning and inner displacements and each slab's far face, which DFT holds as they are. r²SCAN+rVV10 in our DFT code (PAW, 480 eV, dipole correction) relaxed up to 6 Å on each side of the interface, and the same atoms of each slab alone, for up to three pairs of endings. The values are those of the pair with the highest work of separation less the cost of its two cuts, which is the potential's less what the bare slabs gain in DFT. Band edges are those of the unstrained bulk crystals in HSE06, plus any spin–orbit shift, lined up by the atoms' potentials in each slab's middle, and followed to the interface along any field there. The spin–orbit shifts of Bi₂Se₃ are HSE06's own, on that build. They're how far the whole zone's edges move, against the mean potential, when the coupling is turned on. The spin–orbit shifts of SnSe₂ are from r²SCAN in VASP.", "check_against_measurements": {"summary": "The valence offsets were compared with published measurements on 103 pairs, whatever face was measured, and the conduction offsets on 40, many of them derived from measured gaps. They were 0.91 and 0.93 eV off (root mean square). Half of the valence offsets were within 0.38 eV, but 19 missed by over 1 eV, and the worst by 3.9 eV. Sorted afterwards, those with a face that is said to be made neutral by a partly filled plane, or with a warning of a field, did no better than predicting no change, and those with a gap of over 6 eV were about 1.2 eV off. The work and the dipole are unchecked. About a fifth of the library was added after this comparison: most of its magnets, ordered alloys and semimetals, every crystal of over 24 atoms, and those with Pr, Nd or a noble gas.", "properties": {"valence offset": {"bar": "missed, with a mean error in a change of 0.92 eV, against a bar of 0.35 and 1.76 for predicting no change", "least_change_taken_as_resolved": "0.95 eV"}, "conduction offset": {"bar": "missed, with a mean error in a change of 0.70 eV, against a bar of 0.35 and 1.42 for predicting no change", "least_change_taken_as_resolved": "0.95 eV"}}}, "known_limit": "Our DFT code often warns that a k-mesh, which is shifted off Γ, lacks the crystal's symmetry. For 107 bulk crystals with that warning, the HSE06 gaps were within 0.1 eV of VASP's. Its effect on the slabs is untested.", "warnings": ["Nothing tests how far the two crystals would react in time, or whether this interface could be grown. Other faces, endings or oxygen contents can give very different values."], "caution": "Some of these results are doubtful; see the notes after them.", "substrate": {"formula": "Bi2Se3", "space_group": "R-3m", "lattice_lengths_A": [4.148, 4.148, 29.205], "face": "(0001)", "cells_in_the_ending": 1, "outer_planes_before_relaxing": "Se, Bi at 1.6 Å", "on_the_relaxed_bare_face": "each element's outermost atom lies at a depth of 0.0 Å for Se and 1.5 Å for Bi", "hse06_gap_eV": null, "r2scan_rvv10_gap_without_spin_orbit_coupling_eV": 0.57, "spin_orbit_coupling_included": true, "bare_ionisation_energy_eV": null, "bare_electron_affinity_eV": null}, "film": {"formula": "SnSe2", "space_group": "P-3m1", "lattice_lengths_A": [3.835, 3.835, 6.22], "face": "(0001)", "cells_in_the_ending": 1, "outer_planes_before_relaxing": "Se, Sn at 1.6 Å", "on_the_relaxed_bare_face": "each element's outermost atom lies at a depth of 0.0 Å for Se and 1.6 Å for Sn", "note": "The lattice lengths are the unstrained crystal's, and the bare levels the strained film's.", "hse06_gap_eV": 1.25, "r2scan_rvv10_gap_without_spin_orbit_coupling_eV": 0.89, "spin_orbit_coupling_included": true, "bare_ionisation_energy_eV": 6.24, "bare_electron_affinity_eV": 4.99}, "fit": "9 cells of SnSe₂(0001) on 7 of Bi₂Se₃(0001), with [2-1-10] along [41-50], in 104.3 Å² and 213 atoms; the film is strained by −4.6% and −4.6% in the plane and +4.5% along its normal", "values": {"valence_offset_eV": null, "conduction_offset_eV": null, "work_of_separation_J_per_m2": 0.24, "shortest_distance_across_A": 3.42, "interface_dipole_eV": -0.02, "alignment": null}, "standard_errors": {}, "definitions": {"valence_offset_eV": "The film's valence edge less the substrate's.", "conduction_offset_eV": "The film's conduction edge less the substrate's.", "work_of_separation_J_per_m2": "The energy to part the interface into two relaxed slabs, with the film still strained.", "shortest_distance_across_A": "The shortest distance between an atom of the substrate and one of the film.", "interface_dipole_eV": "How far joining raises the film's levels against the substrate's, from where a common vacuum level puts them."}, "search": ["the learned potential PET-MAD, with D3's dispersion, relaxed 32 placings, and has a work of separation of 0.26 J/m² for this one", "Bi₂Se₃ ends, before relaxing and in one cell of its face, in Se, Bi at 1.6 Å", "SnSe₂ ends, before relaxing and in one cell of its face, in Se, Sn at 1.6 Å"], "other_endings": [], "bonding": "shortest distance across 3.42 Å (Se–Se, the film's atom first); contacts within 1.17 times their covalent radii and 0.7 Å of both atoms' shortest: none", "structure": {"cell_A": [[-2.074, 10.776, 0.0], [-8.295, -7.184, 0.0], [0.0, 0.0, 67.2]], "symbols": "Se Bi Se Bi Se Se Bi Se Bi Se Se Bi Se Bi Se Se Bi Se Bi Se Se Bi Se Bi Se Se Bi Se Bi Se Se Bi Se Bi Se Se Bi Se Bi Se Se Bi Se Bi Se Se Bi Se Bi Se Se Bi Se Bi Se Se Bi Se Bi Se Se Bi Se Bi Se Se Bi Se Bi Se Se Bi Se Bi Se Se Bi Se Bi Se Se Bi Se Bi Se Se Bi Se Bi Se Se Bi Se Bi Se Se Bi Se Bi Se Se Bi Se Bi Se Se Sn Se Se Sn Se Se Sn Se Se Sn Se Se Sn Se Se Sn Se Se Sn Se Se Sn Se Se Sn Se Se Sn Se Se Sn Se Se Sn Se Se Sn Se Se Sn Se Se Sn Se Se Sn Se Se Sn Se Se Sn Se Se Sn Se Se Sn Se Se Sn Se Se Sn Se Se Sn Se Se Sn Se Se Sn Se Se Sn Se Se Sn Se Se Sn Se Se Sn Se Se Sn Se Se Sn Se Se Sn Se Se Sn Se Se Sn Se Se Sn Se Se Sn Se", "substrate_atoms": 105, "positions_from_the_learned_potential_A": [[-4.14, 0.01, 7.45], [-4.14, -2.39, 8.99], [-6.22, -1.19, 10.92], [-6.22, -3.59, 12.84], [-4.15, -2.39, 14.4], [-6.22, -1.2, 17.15], [-6.22, -3.59, 18.71], [-4.15, -2.39, 20.64], [-6.22, -1.2, 22.58], [-6.22, -3.59, 24.14], [-4.15, -2.39, 26.88], [-6.22, -1.2, 28.44], [-6.23, -3.59, 30.34], [-4.16, -2.41, 32.29], [-6.22, -1.2, 33.84], [-6.21, 3.6, 7.45], [-6.22, 1.2, 8.99], [-8.29, 2.4, 10.92], [-8.3, 0.0, 12.84], [-6.22, 1.2, 14.4], [-8.3, 2.39, 17.15], [-8.3, 0.0, 18.71], [-6.22, 1.2, 20.64], [-8.3, 2.39, 22.58], [-8.3, 0.0, 24.14], [-6.22, 1.2, 26.88], [-8.3, 2.39, 28.44], [-8.3, -0.0, 30.35], [-6.22, 1.19, 32.29], [-8.27, 2.4, 33.8], [-2.07, 3.6, 7.45], [-2.07, 1.2, 8.99], [-4.14, 2.4, 10.92], [-4.15, 0.0, 12.84], [-2.07, 1.2, 14.4], [-4.15, 2.39, 17.15], [-4.15, 0.0, 18.71], [-2.07, 1.2, 20.64], [-4.15, 2.39, 22.58], [-4.15, 0.0, 24.14], [-2.07, 1.2, 26.88], [-4.15, 2.39, 28.44], [-4.15, -0.0, 30.34], [-2.1, 1.18, 32.29], [-4.16, 2.38, 33.85], [-4.14, 7.19, 7.45], [-4.14, 4.8, 8.99], [-6.22, 5.99, 10.92], [-6.22, 3.59, 12.84], [-4.15, 4.79, 14.4], [-6.22, 5.99, 17.15], [-6.22, 3.59, 18.71], [-4.15, 4.79, 20.64], [-6.22, 5.99, 22.58], [-6.22, 3.59, 24.14], [-4.15, 4.79, 26.88], [-6.22, 5.99, 28.44], [-6.22, 3.6, 30.36], [-4.16, 4.78, 32.32], [-6.24, 6.01, 33.84], [-6.21, -3.59, 7.45], [-8.29, 4.8, 8.99], [-8.29, -4.79, 10.92], [-0.0, 0.0, 12.84], [-8.3, 4.79, 14.4], [-8.3, -4.79, 17.15], [-0.0, 0.0, 18.71], [-8.3, 4.79, 20.64], [-8.3, -4.79, 22.58], [-10.37, 3.59, 24.14], [-8.3, 4.79, 26.88], [-8.3, -4.79, 28.44], [-2.08, 10.77, 30.36], [-8.3, 4.8, 32.28], [-8.33, -4.79, 33.81], [-8.29, 0.01, 7.45], [-8.29, -2.39, 8.99], [-2.07, 5.99, 10.92], [-2.07, 3.59, 12.84], [-8.3, -2.39, 14.4], [-2.07, 5.99, 17.15], [-2.07, 3.59, 18.71], [-8.3, -2.39, 20.64], [-2.07, 5.99, 22.58], [-2.07, 3.59, 24.14], [-8.3, -2.39, 26.88], [-2.07, 5.99, 28.44], [-2.09, 3.59, 30.36], [-8.31, -2.39, 32.29], [-2.06, 5.97, 33.85], [-10.36, 3.6, 7.45], [-2.07, 8.39, 8.99], [-2.07, -1.19, 10.92], [-4.15, 7.18, 12.84], [-2.07, 8.38, 14.4], [-2.07, -1.2, 17.15], [-4.15, 7.18, 18.71], [-2.07, 8.38, 20.64], [-2.07, -1.2, 22.58], [-4.15, 7.18, 24.14], [-2.07, 8.38, 26.88], [-2.07, -1.2, 28.44], [-4.14, 7.17, 30.36], [-2.08, 8.36, 32.29], [-2.08, -1.24, 33.82], [-5.38, 6.54, 59.75], [-5.38, -4.63, 58.13], [-4.69, -2.63, 56.49], [-5.39, 6.54, 53.31], [-5.39, -4.63, 51.67], [-4.7, -2.63, 50.04], [-5.39, 6.54, 46.81], [-5.39, -4.63, 45.17], [-4.7, -2.63, 43.54], [-5.39, 6.54, 40.35], [-5.38, -4.63, 38.73], [-4.7, -2.64, 37.07], [-4.0, -0.64, 59.75], [-6.08, -1.04, 58.13], [-5.38, 0.96, 56.49], [-4.01, -0.64, 53.31], [-6.08, -1.04, 51.67], [-5.39, 0.96, 50.04], [-4.01, -0.64, 46.81], [-6.08, -1.04, 45.17], [-5.39, 0.96, 43.54], [-4.03, -0.63, 40.34], [-6.09, -1.04, 38.68], [-5.41, 0.96, 37.08], [-4.69, 2.95, 59.75], [-6.77, 2.55, 58.13], [-6.07, 4.55, 56.49], [-4.7, 2.95, 53.31], [-6.77, 2.56, 51.67], [-6.08, 4.55, 50.04], [-4.7, 2.95, 46.81], [-6.77, 2.56, 45.17], [-6.08, 4.55, 43.54], [-4.7, 2.96, 40.35], [-6.79, 2.55, 38.74], [-6.09, 4.52, 37.09], [-2.62, 8.93, 59.75], [-2.62, -2.24, 58.13], [-1.93, -0.24, 56.49], [-2.63, 8.94, 53.31], [-2.63, -2.23, 51.67], [-1.94, -0.24, 50.04], [-2.63, 8.94, 46.81], [-2.63, -2.23, 45.17], [-1.94, -0.24, 43.54], [-2.65, 8.92, 40.39], [-2.64, -2.22, 38.72], [-1.92, -0.2, 37.12], [-1.24, 1.75, 59.75], [-3.31, 1.35, 58.13], [-2.62, 3.35, 56.49], [-1.24, 1.76, 53.31], [-3.32, 1.36, 51.67], [-2.63, 3.36, 50.04], [-1.24, 1.76, 46.81], [-3.32, 1.36, 45.17], [-2.63, 3.36, 43.54], [-1.27, 1.78, 40.38], [-3.33, 1.37, 38.72], [-2.62, 3.36, 37.08], [-1.93, 5.34, 59.75], [-4.0, 4.94, 58.13], [-3.31, 6.94, 56.49], [-1.94, 5.35, 53.31], [-4.01, 4.95, 51.67], [-3.32, 6.95, 50.04], [-1.94, 5.35, 46.81], [-4.01, 4.95, 45.17], [-3.32, 6.95, 43.54], [-1.95, 5.34, 40.35], [-4.01, 4.95, 38.7], [-3.34, 6.96, 37.09], [-8.15, 4.15, 59.75], [-8.15, -7.03, 58.13], [-7.46, -5.03, 56.49], [-8.16, 4.15, 53.31], [-8.16, -7.02, 51.67], [-7.47, -5.03, 50.04], [-8.16, 4.15, 46.81], [-8.16, -7.02, 45.17], [-7.47, -5.03, 43.54], [-8.14, 4.16, 40.39], [-8.16, -7.02, 38.81], [-7.45, -5.06, 37.13], [-6.77, -3.04, 59.75], [-8.84, -3.44, 58.13], [-8.15, -1.44, 56.49], [-6.77, -3.03, 53.31], [-8.85, -3.43, 51.67], [-8.16, -1.43, 50.04], [-6.77, -3.03, 46.81], [-8.85, -3.43, 45.17], [-8.16, -1.43, 43.54], [-6.78, -3.02, 40.34], [-8.85, -3.43, 38.71], [-8.18, -1.43, 37.07], [-7.46, 0.55, 59.75], [-9.53, 0.16, 58.13], [-8.84, 2.15, 56.49], [-7.47, 0.56, 53.31], [-9.54, 0.16, 51.67], [-8.85, 2.16, 50.04], [-7.47, 0.56, 46.81], [-9.54, 0.16, 45.17], [-8.85, 2.16, 43.54], [-7.47, 0.54, 40.35], [-9.56, 0.15, 38.74], [-8.89, 2.16, 37.15]], "relaxed_positions_A": [[-4.14, 0.01, 7.45], [-4.14, -2.39, 8.99], [-6.22, -1.19, 10.92], [-6.22, -3.59, 12.84], [-4.15, -2.39, 14.4], [-6.22, -1.2, 17.15], [-6.22, -3.59, 18.71], [-4.15, -2.39, 20.64], [-6.22, -1.2, 22.58], [-6.22, -3.59, 24.14], [-4.15, -2.39, 26.88], [-6.22, -1.2, 28.44], [-6.22, -3.59, 30.36], [-4.15, -2.4, 32.29], [-6.22, -1.2, 33.86], [-6.21, 3.6, 7.45], [-6.22, 1.2, 8.99], [-8.29, 2.4, 10.92], [-8.3, 0.0, 12.84], [-6.22, 1.2, 14.4], [-8.3, 2.39, 17.15], [-8.3, 0.0, 18.71], [-6.22, 1.2, 20.64], [-8.3, 2.39, 22.58], [-8.3, 0.0, 24.14], [-6.22, 1.2, 26.88], [-8.3, 2.39, 28.44], [-8.29, -0.0, 30.36], [-6.21, 1.19, 32.29], [-8.28, 2.4, 33.81], [-2.07, 3.6, 7.45], [-2.07, 1.2, 8.99], [-4.14, 2.4, 10.92], [-4.15, 0.0, 12.84], [-2.07, 1.2, 14.4], [-4.15, 2.39, 17.15], [-4.15, 0.0, 18.71], [-2.07, 1.2, 20.64], [-4.15, 2.39, 22.58], [-4.15, 0.0, 24.14], [-2.07, 1.2, 26.88], [-4.15, 2.39, 28.44], [-4.15, -0.0, 30.35], [-2.09, 1.19, 32.29], [-4.16, 2.39, 33.85], [-4.14, 7.19, 7.45], [-4.14, 4.8, 8.99], [-6.22, 5.99, 10.92], [-6.22, 3.59, 12.84], [-4.15, 4.79, 14.4], [-6.22, 5.99, 17.15], [-6.22, 3.59, 18.71], [-4.15, 4.79, 20.64], [-6.22, 5.99, 22.58], [-6.22, 3.59, 24.14], [-4.15, 4.79, 26.88], [-6.22, 5.99, 28.44], [-6.22, 3.6, 30.38], [-4.15, 4.79, 32.31], [-6.23, 6.0, 33.85], [-6.21, -3.59, 7.45], [-8.29, 4.8, 8.99], [-8.29, -4.79, 10.92], [0.0, 0.0, 12.84], [-8.3, 4.79, 14.4], [-8.3, -4.79, 17.15], [0.0, 0.0, 18.71], [-8.3, 4.79, 20.64], [-8.3, -4.79, 22.58], [-10.37, 3.59, 24.14], [-8.3, 4.79, 26.88], [-8.3, -4.79, 28.44], [-2.07, 10.77, 30.38], [-8.29, 4.8, 32.28], [-8.32, -4.79, 33.82], [-8.29, 0.01, 7.45], [-8.29, -2.39, 8.99], [-2.07, 5.99, 10.92], [-2.07, 3.59, 12.84], [-8.3, -2.39, 14.4], [-2.07, 5.99, 17.15], [-2.07, 3.59, 18.71], [-8.3, -2.39, 20.64], [-2.07, 5.99, 22.58], [-2.07, 3.59, 24.14], [-8.3, -2.39, 26.88], [-2.07, 5.99, 28.44], [-2.08, 3.59, 30.38], [-8.3, -2.39, 32.3], [-2.06, 5.98, 33.85], [-10.36, 3.6, 7.45], [-2.07, 8.39, 8.99], [-2.07, -1.19, 10.92], [-4.15, 7.18, 12.84], [-2.07, 8.38, 14.4], [-2.07, -1.2, 17.15], [-4.15, 7.18, 18.71], [-2.07, 8.38, 20.64], [-2.07, -1.2, 22.58], [-4.15, 7.18, 24.14], [-2.07, 8.38, 26.88], [-2.07, -1.2, 28.44], [-4.14, 7.18, 30.37], [-2.07, 8.37, 32.28], [-2.08, -1.23, 33.83], [-5.39, 6.54, 59.78], [-5.39, -4.64, 58.16], [-4.7, -2.64, 56.52], [-5.4, 6.54, 53.33], [-5.4, -4.63, 51.7], [-4.71, -2.63, 50.06], [-5.4, 6.54, 46.83], [-5.4, -4.63, 45.2], [-4.71, -2.63, 43.56], [-5.39, 6.55, 40.37], [-5.39, -4.63, 38.76], [-4.7, -2.64, 37.1], [-4.01, -0.65, 59.78], [-6.08, -1.04, 58.16], [-5.39, 0.95, 56.52], [-4.01, -0.64, 53.33], [-6.09, -1.04, 51.7], [-5.4, 0.96, 50.06], [-4.01, -0.64, 46.83], [-6.09, -1.04, 45.2], [-5.4, 0.96, 43.56], [-4.03, -0.63, 40.36], [-6.09, -1.04, 38.71], [-5.41, 0.96, 37.1], [-4.7, 2.95, 59.78], [-6.77, 2.55, 58.16], [-6.08, 4.55, 56.52], [-4.71, 2.95, 53.33], [-6.78, 2.55, 51.7], [-6.09, 4.55, 50.06], [-4.71, 2.95, 46.83], [-6.78, 2.55, 45.2], [-6.09, 4.55, 43.56], [-4.7, 2.96, 40.38], [-6.79, 2.55, 38.77], [-6.09, 4.52, 37.12], [-2.63, 8.93, 59.78], [-2.62, -2.24, 58.16], [-1.93, -0.24, 56.52], [-2.63, 8.94, 53.33], [-2.63, -2.24, 51.7], [-1.94, -0.24, 50.06], [-2.63, 8.94, 46.83], [-2.63, -2.24, 45.2], [-1.94, -0.24, 43.56], [-2.65, 8.92, 40.41], [-2.64, -2.22, 38.74], [-1.92, -0.21, 37.15], [-1.24, 1.75, 59.78], [-3.32, 1.35, 58.16], [-2.62, 3.35, 56.52], [-1.25, 1.75, 53.33], [-3.32, 1.36, 51.7], [-2.63, 3.35, 50.06], [-1.25, 1.75, 46.83], [-3.32, 1.36, 45.2], [-2.63, 3.35, 43.56], [-1.26, 1.78, 40.4], [-3.33, 1.37, 38.74], [-2.62, 3.36, 37.1], [-1.93, 5.34, 59.78], [-4.01, 4.94, 58.16], [-3.32, 6.94, 56.52], [-1.94, 5.35, 53.33], [-4.02, 4.95, 51.7], [-3.32, 6.94, 50.06], [-1.94, 5.35, 46.83], [-4.02, 4.95, 45.2], [-3.32, 6.94, 43.56], [-1.95, 5.34, 40.38], [-4.02, 4.95, 38.73], [-3.34, 6.96, 37.12], [-8.16, 4.14, 59.78], [-8.15, -7.03, 58.16], [-7.46, -5.03, 56.52], [-8.16, 4.15, 53.33], [-8.16, -7.02, 51.7], [-7.47, -5.03, 50.06], [-8.16, 4.15, 46.83], [-8.16, -7.02, 45.2], [-7.47, -5.03, 43.56], [-8.14, 4.16, 40.42], [-8.16, -7.02, 38.83], [-7.45, -5.06, 37.16], [-6.77, -3.04, 59.78], [-8.85, -3.44, 58.16], [-8.15, -1.44, 56.52], [-6.78, -3.04, 53.33], [-8.85, -3.43, 51.7], [-8.16, -1.44, 50.06], [-6.78, -3.04, 46.83], [-8.85, -3.43, 45.2], [-8.16, -1.44, 43.56], [-6.77, -3.02, 40.37], [-8.85, -3.43, 38.74], [-8.18, -1.44, 37.1], [-7.46, 0.55, 59.78], [-9.54, 0.15, 58.16], [-8.85, 2.15, 56.52], [-7.47, 0.56, 53.33], [-9.55, 0.16, 51.7], [-8.85, 2.16, 50.06], [-7.47, 0.56, 46.83], [-9.55, 0.16, 45.2], [-8.85, 2.16, 43.56], [-7.46, 0.54, 40.38], [-9.55, 0.15, 38.77], [-8.89, 2.16, 37.17]], "largest_force_eV_per_A": 0.029}, "notes_on_the_results": {"warnings": ["Over the whole zone, and with spin–orbit coupling, HSE06 leaves Bi₂Se₃ next to no gap, so it has no band edges to line up."], "why_null": "Values of hse06_gap_eV, bare_ionisation_energy_eV, bare_electron_affinity_eV, valence_offset_eV, conduction_offset_eV and alignment that aren't known to be sound are left out."}, "run_times": ["structure search with the learned potential PET-MAD and D3 (213 atoms): 329 s on 16 vCPUs (AMD EPYC).", "r²SCAN+rVV10 potentials and edges of a bulk crystal in our DFT code, 2 runs (3 to 5 atoms): 5 to 10 s each on 16 vCPUs (Intel Xeon).", "HSE06 band edges of a bulk crystal in our DFT code, 2 runs (3 to 5 atoms): 6 to 9 s each on 16 vCPUs (AMD EPYC).", "r²SCAN+rVV10 relaxation of a slab in our DFT code, 3 runs (105 to 213 atoms): 104 to 1,782 s each on 16 vCPUs (Intel Xeon).", "r²SCAN+rVV10 single point of a slab in our DFT code, 3 runs (105 to 213 atoms): 31 to 597 s each on 16 vCPUs (AMD EPYC, Intel Xeon).", "HSE06 band edges of Bi₂Se₃, at listed points and over the zone, in our DFT code (5 atoms): 15 s on 16 vCPUs (AMD EPYC).", "HSE06 band edges of Bi₂Se₃ over the zone, without and with spin–orbit coupling, each started from r²SCAN, in our DFT code (5 atoms): 351 s on 16 vCPUs (Intel Xeon).", "HSE06 band edges of SnSe₂, at listed points and over the zone, in our DFT code (3 atoms): 13 s on 16 vCPUs (AMD EPYC)."]}